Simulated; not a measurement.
{"reaction": "SiHCl3 + SiHCl3 → Si2Cl6 + H2", "what": "Silylation in the gas: the SiCl3 of SiHCl3 takes the place of H on Si, and that leaves with its H.", "about": "One reaction of two uncharged molecules in the gas. The first is a precursor for atomic layer or chemical vapour deposition, a fragment of one or the product of its earlier exchanges, and the other a co-reactant, etchant, by-product or radical that it may meet. Such reactions run where doses overlap, and are only analogues of those on a surface. The reaction was listed by rule, so the same pair may react faster in another way, and its molecules may never have been made. Each is taken as a monomer, though some, such as BH3 and many of Al's, dimerise. Formulas show which atoms are joined, and no multiple bonds.", "method": {"program": "PySCF 2.15.1, in Gaussian basis sets with density fitting. Elements beyond Kr have scalar-relativistic core potentials, and lighter ones no relativity.", "search": "The learned potential OrbMol-v2 searched each molecule's shapes, conformers and spins. It sought the path from random guesses with the bonds half made, and by drawing the free molecules together, and followed each saddle down on both sides. Isomers of one complex are taken to interconvert freely.", "structures": "The lowest few forms of each molecule and the lowest path's saddles were relaxed in ωB97X-D3(BJ), in def2-TZVP with def2-SVP on C and H. So were that path's intermediates, and the reactants' complex and the deepest one where the potential binds them by over 34 kJ/mol, in one whole spin. That functional also gave the harmonic vibrations (by finite differences), the dipoles, the Mayer bond orders and the Hirshfeld charges, whose free atoms are spherical, spin-restricted Hartree–Fock ones.", "energies": "Single points on those structures in def2-TZVPD, with no counterpoise correction. ωB97M-V is the main method, and each molecule has the spin that is lowest in it. Open shells are unrestricted, and so is a singlet saddle, pair's complex or molecule with a partly filled d shell, where ωB97X-D3(BJ) finds that lower. Those states were tested for stability only in that functional, from which the others start. The d⁰ molecules of Cr, Ru and Os were tested too, unless a doubt says otherwise, but are taken as open shells only where all four functionals prefer that by 8 kJ/mol or more, since exact exchange favours it. Other singlet molecules are restricted and untested. r²SCAN has no exact exchange, and usually puts barriers too low. Spin–orbit coupling is left out, but for the levels of free O, OH and halogen atoms, which are from separate first-order PBE0 runs in our DFT code.", "CCSD(T)": "On restricted Hartree–Fock orbitals with a frozen core, in def2-TZVPP, plus MP2's change on going to def2-QZVPP. It isn't extrapolated to a complete basis. Transition metals' outer s and p shells, and the d shells of Ga to Br and In to I, are correlated in these valence bases with no counterpoise correction, which overbinds their saddles and complexes (by up to 26 kJ/mol, or 39%, in a few tests in MP2).", "thermal_terms": "Ideal gases at 1 bar, of rigid rotors with unscaled harmonic vibrations, each in one conformer. The entropy of modes under about 100 cm⁻¹ is damped by Grimme's formula. All the methods share these terms.", "rates": "Transition-state theory from the free reactants over each saddle, with Eckart's tunnelling. That is in series with their meeting, as hard spheres 5 Å across, and with the products' parting, by detailed balance with such a meeting (or for a single product, with its falling apart at kT/h). They're forward rates, in the limit of high pressure, with any complex in a steady state. An error of 10 kJ/mol changes one eightfold at 300 °C. The shared entropies' error can be tenfold too, and isn't in the spread."}, "known_errors": ["Against measurements on small molecules, ωB97M-V missed three of our five marks. Its reaction enthalpies are off by 7 kJ/mol on average (8%) in 27 cases with no transition metal, which passed, and by 20 (24%) in 14 with one, which missed. Its 16 rates of abstraction are off threefold on average, which passed. Its 12 other rates are off twentyfold, and their changes between like cases by 106%, which missed. The worst are its only two of transition metals: Ti(NMe2)4 with NH3 is ten million times too slow, for no known reason, and Fe(CO)4 with H2, which changes spin, 20,000 times too fast. Its 20 activation energies are off by 7 kJ/mol (42%), which missed. In that order CCSD(T), which lacks that Ti case, is off by 6%, 16%, elevenfold, eightfold and 21%. Four more cases have no calculated rate. Nearly all the rates are of silanes and germanes, and none is of Mo, W, Ru, Rh or Ir, nor of an exchange between centres, a silylation, an addition to an oxo or a transfer of O.", "In 47 random cases with a rate, most of them small, a separate search from other random starts gave one over ten times higher in 1 (2%), by 300,000 times, and over ten times lower in 2.", "DFT refines only the potential's lowest saddle for a stage, unless that fails. "], "molecules": {"SiHCl3": {"spin": "singlet", "reacting_bonds": ["Si–H 1.47 Å, order 0.94", "H–Si 1.47 Å, order 0.94"], "charges_e": ["Si +0.35"], "dipole_D": 0.83, "symmetry_number": 3}, "Si2Cl6": {"spin": "singlet", "reacting_bonds": ["Si–Si 2.31 Å, order 0.90"], "charges_e": ["Si +0.24"], "dipole_D": 0.0, "symmetry_number": 6}, "H2": {"spin": "singlet", "reacting_bonds": ["H–H 0.76 Å, order 1.00"], "dipole_D": 0.0, "symmetry_number": 2}}, "reaction_enthalpy_at_298_K_kJ_mol": {"ωB97M-V": 19.2, "PW6B95-D3(BJ)": 10.7, "PBE0-D3(BJ)": 5.2, "r²SCAN-D4": 8.4, "CCSD(T)": 18.6, "range": "14.0 kJ/mol, 113% of their mean size", "signs": "agree"}, "of_which_zero_point_kJ_mol": -16.3, "reaction_entropy_at_298_K_J_mol_K": -52.5, "ωB97M-V_reaction_free_energy_at_1_bar_kJ_mol": {"100 °C": 39.8, "200 °C": 46.0, "300 °C": 52.1, "400 °C": 58.1}, "paths": [{"whole_spin": "singlet", "tries": 192, "path": "The lowest found. A lower one may exist.", "stages": [{"saddle_between": "the reactants' complex and the products' complex, by descents in DFT", "imaginary_mode_cm-1": "1318i", "enthalpy_over_the_free_reactants_at_298_K_kJ_mol": {"ωB97M-V": 298.0, "PW6B95-D3(BJ)": 280.9, "PBE0-D3(BJ)": 264.0, "r²SCAN-D4": 267.7, "CCSD(T)": 306.6, "range": "42.6 kJ/mol, 15% of their mean size", "signs": "agree"}, "of_which_zero_point_kJ_mol": -5.5, "entropy_at_298_K_J_mol_K": -164.2, "parting": ["Si–H 1.68 Å, order 0.45", "H–Si 1.92 Å, order 0.20"], "forming": ["Si–Si 2.58 Å, order 0.60", "H–H 1.00 Å, order 0.35"], "other_bonds_between_the_two": ["Si–H 1.59 Å, order 0.37"], "charge_on_the_first_reactants_atoms_e": 0.08, "structure_Å": "Cl 0.00 0.00 0.00; Si 1.25 1.06 1.20; H 2.88 1.05 0.79; Cl 0.66 2.55 2.46; Cl 1.78 -0.40 2.57; Cl 2.22 4.54 -0.25; Si 1.10 2.87 -0.64; H 2.35 1.70 0.24; Cl -0.86 3.41 -0.67; Cl 1.62 2.21 -2.50"}]}], "rates": {"°C": [100, 200, 300, 400], "log10_rate_constant_cm3_per_molecule_and_s": {"ωB97M-V": [-56.2, -47.6, -41.9, -37.9], "PW6B95-D3(BJ)": [-53.8, -45.7, -40.3, -36.5], "PBE0-D3(BJ)": [-51.5, -43.8, -38.8, -35.2], "r²SCAN-D4": [-52.0, -44.3, -39.1, -35.5], "CCSD(T)": [-57.4, -48.6, -42.7, -38.5], "range": [5.9, 4.8, 3.9, 3.3]}, "ωB97M-V_log10_chance_per_collision": [-46.3, -37.8, -32.1, -28.1], "ωB97M-V_limited_at_300_°C_by": "a saddle", "ωB97M-V_tunnelling_factor_at_the_highest_saddle": [4.2, 2.2, 1.7, 1.4]}, "run_times": ["search over shapes, conformers and spins, with the learned potential OrbMol-v2, 3 runs (2 to 8 atoms): 12 to 23 s each on 4 vCPUs (AMD EPYC, Intel Xeon).", "ωB97X-D3(BJ) relaxations and vibrations, and single points in four functionals, in PySCF, 2 runs (5 to 8 atoms): 83 to 576 s each on 8 vCPUs (AMD EPYC, Intel Xeon).", "ωB97X-D3(BJ) relaxations and vibrations, and single points in four functionals, in PySCF (2 atoms): 8 s on 4 vCPUs (AMD EPYC).", "search for a reaction's path, with the learned potential OrbMol-v2, 2 runs (10 atoms): 254 to 310 s each on 16 vCPUs (AMD EPYC).", "ωB97X-D3(BJ) saddle search and vibrations, and single points in four functionals, in PySCF (10 atoms): 1,834 s on 16 vCPUs (Intel Xeon).", "CCSD(T) in a triple-zeta basis, and MP2 in that and a quadruple-zeta one, in PySCF, 2 runs (8 to 10 atoms): 1,452 to 1,885 s each on 16 vCPUs (AMD EPYC).", "CCSD(T) in a triple-zeta basis, and MP2 in that and a quadruple-zeta one, in PySCF, 2 runs (2 to 5 atoms): 4 to 143 s each on 4 vCPUs (AMD EPYC)."]}